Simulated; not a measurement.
{"reaction": "MoO2(acac)2 + Si2H6 → MoO2(SiH3)(acac) + SiH3OC(CH3)(CHC(CH3)(O))", "what": "Silylation in the gas: acac on Mo changes places with SiH3 on the Si of Si2H6.", "abbreviations": {"acac": "acetylacetonate, C5H7O2"}, "about": "One reaction of two uncharged molecules in the gas. The first is a precursor for atomic layer or chemical vapour deposition, a fragment of one or the product of its earlier exchanges, and the other a co-reactant, etchant, by-product or radical that it may meet. Such reactions run where doses overlap, and are only analogues of those on a surface. The reaction was listed by rule, so the same pair may react faster in another way, and its molecules may never have been made. Each is taken as a monomer, though some, such as BH3 and many of Al's, dimerise. Formulas show which atoms are joined, and no multiple bonds.", "method": {"program": "PySCF 2.15.1, in Gaussian basis sets with density fitting. Elements beyond Kr have scalar-relativistic core potentials, and lighter ones no relativity.", "search": "The learned potential OrbMol-v2 searched each molecule's shapes, conformers and spins. It sought the path from random guesses with the bonds half made, and by drawing the free molecules together, and followed each saddle down on both sides. Isomers of one complex are taken to interconvert freely.", "structures": "The lowest few forms of each molecule and the lowest path's saddles were relaxed in ωB97X-D3(BJ), in def2-TZVP with def2-SVP on C and H. So were that path's intermediates, and the reactants' complex and the deepest one where the potential binds them by over 34 kJ/mol, in one whole spin. That functional also gave the harmonic vibrations (by finite differences), the dipoles, the Mayer bond orders and the Hirshfeld charges, whose free atoms are spherical, spin-restricted Hartree–Fock ones.", "energies": "Single points on those structures in def2-TZVPD, with no counterpoise correction. ωB97M-V is the main method, and each molecule has the spin that is lowest in it. Open shells are unrestricted, and so is a singlet saddle, pair's complex or molecule with a partly filled d shell, where ωB97X-D3(BJ) finds that lower. Those states were tested for stability only in that functional, from which the others start. The d⁰ molecules of Cr, Ru and Os were tested too, unless a doubt says otherwise, but are taken as open shells only where all four functionals prefer that by 8 kJ/mol or more, since exact exchange favours it. Other singlet molecules are restricted and untested. r²SCAN has no exact exchange, and usually puts barriers too low. Spin–orbit coupling is left out, but for the levels of free O, OH and halogen atoms, which are from separate first-order PBE0 runs in our DFT code.", "thermal_terms": "Ideal gases at 1 bar, of rigid rotors with unscaled harmonic vibrations, each in one conformer. The entropy of modes under about 100 cm⁻¹ is damped by Grimme's formula. All the methods share these terms.", "rates": "Transition-state theory from the free reactants over each saddle, with Eckart's tunnelling. That is in series with their meeting, as hard spheres 5 Å across, and with the products' parting, by detailed balance with such a meeting (or for a single product, with its falling apart at kT/h). They're forward rates, in the limit of high pressure, with any complex in a steady state. An error of 10 kJ/mol changes one eightfold at 300 °C. The shared entropies' error can be tenfold too, and isn't in the spread."}, "known_errors": ["Against measurements on small molecules, ωB97M-V missed three of our five marks. Its reaction enthalpies are off by 7 kJ/mol on average (8%) in 27 cases with no transition metal, which passed, and by 20 (24%) in 14 with one, which missed. Its 16 rates of abstraction are off threefold on average, which passed. Its 12 other rates are off twentyfold, and their changes between like cases by 106%, which missed. The worst are its only two of transition metals: Ti(NMe2)4 with NH3 is ten million times too slow, for no known reason, and Fe(CO)4 with H2, which changes spin, 20,000 times too fast. Its 20 activation energies are off by 7 kJ/mol (42%), which missed. In that order CCSD(T), which lacks that Ti case, is off by 6%, 16%, elevenfold, eightfold and 21%. Four more cases have no calculated rate. Nearly all the rates are of silanes and germanes, and none is of Mo, W, Ru, Rh or Ir, nor of an exchange between centres, a silylation, an addition to an oxo or a transfer of O.", "In 47 random cases with a rate, most of them small, a separate search from other random starts gave one over ten times higher in 1 (2%), by 300,000 times, and over ten times lower in 2.", "DFT refines only the potential's lowest saddle for a stage, unless that fails. "], "molecules": {"MoO2(acac)2": {"spin": "singlet", "reacting_bonds": ["Mo–O 2.00 Å, order 0.58; summed over that group's 2 donor atoms, 0.95"], "charges_e": ["Mo +0.93"], "dipole_D": 7.13, "symmetry_number": 2}, "Si2H6": {"spin": "singlet", "reacting_bonds": ["Si–Si 2.33 Å, order 0.95"], "charges_e": ["Si +0.20"], "dipole_D": 0.0, "symmetry_number": 6}, "MoO2(SiH3)(acac)": {"spin": "singlet", "reacting_bonds": ["Mo–Si 2.55 Å, order 0.94"], "charges_e": ["Mo +0.80"], "dipole_D": 7.55, "symmetry_number": 1}, "SiH3OC(CH3)(CHC(CH3)(O))": {"spin": "singlet", "reacting_bonds": ["Si–O 1.70 Å, order 0.90; summed over that group's 2 donor atoms, 1.13"], "charges_e": ["Si +0.35"], "dipole_D": 3.84, "symmetry_number": 1}}, "reaction_enthalpy_at_298_K_kJ_mol": {"ωB97M-V": 49.5, "PW6B95-D3(BJ)": 54.9, "PBE0-D3(BJ)": 61.5, "r²SCAN-D4": 82.0, "range": "32.5 kJ/mol, 52% of their mean size", "signs": "agree"}, "of_which_zero_point_kJ_mol": 4.6, "reaction_entropy_at_298_K_J_mol_K": 39.0, "ωB97M-V_reaction_free_energy_at_1_bar_kJ_mol": {"100 °C": 35.0, "200 °C": 31.2, "300 °C": 27.4, "400 °C": 23.7}, "paths": [{"whole_spin": "singlet", "tries": 224, "path": "The lowest found. A lower one may exist.", "stages": [{"saddle_between": "the reactants' complex and the products' complex, by descents on the potential, whose saddle is like this one", "imaginary_mode_cm-1": "131i", "enthalpy_over_the_free_reactants_at_298_K_kJ_mol": {"ωB97M-V": 162.2, "PW6B95-D3(BJ)": 157.6, "PBE0-D3(BJ)": 162.7, "r²SCAN-D4": 172.9, "range": "15.3 kJ/mol, 9% of their mean size", "signs": "agree"}, "of_which_zero_point_kJ_mol": 9.8, "entropy_at_298_K_J_mol_K": -193.7, "parting": ["Mo–O 2.18 Å, order 0.37", "Si–Si 2.37 Å, order 0.88"], "forming": ["Mo–Si 3.20 Å, order 0.24", "Si–O 2.20 Å, order 0.33; summed over that group's 2 donor atoms, 0.39"], "other_bonds_between_the_two": ["Mo–H 1.87 Å, order 0.41"], "charge_on_the_first_reactants_atoms_e": 0.08, "structure_Å": "Mo 0.00 0.00 0.00; C -3.01 5.21 -2.56; H -2.68 5.98 -1.85; H -4.10 5.07 -2.49; H -2.78 5.57 -3.58; C -2.31 3.89 -2.35; O -2.94 2.86 -2.68; C -0.97 3.93 -1.84; H -0.52 4.92 -1.78; C -0.21 2.88 -1.34; C 1.20 3.16 -0.88; H 1.89 2.55 -1.48; H 1.45 4.22 -0.99; H 1.33 2.85 0.17; O -0.65 1.66 -1.25; C -0.61 3.17 2.80; H 0.19 3.76 2.33; H -0.17 2.68 3.69; H -1.42 3.83 3.11; C -1.07 2.11 1.84; O -0.12 1.27 1.49; C -2.37 2.06 1.39; H -3.06 2.83 1.74; C -2.89 1.01 0.56; C -4.33 1.04 0.16; H -4.38 1.61 -0.79; H -4.69 0.03 -0.03; H -4.96 1.55 0.90; O -2.18 0.06 0.15; O -0.03 -1.49 0.74; O 1.59 0.17 -0.47; Si -0.45 -0.80 -3.07; H -0.82 -2.21 -3.35; H -0.51 -0.98 -1.51; H 1.01 -0.67 -3.31; Si -1.94 1.01 -3.36; H -2.69 0.73 -4.62; H -2.82 0.51 -2.28; H -0.93 2.03 -3.73"}], "lowest_complexes_found": [{"what": "the products' complex", "enthalpy_over_the_free_reactants_at_298_K_kJ_mol": {"ωB97M-V": -3.3, "PW6B95-D3(BJ)": 2.6, "PBE0-D3(BJ)": 11.2, "r²SCAN-D4": 33.4, "range": "36.7 kJ/mol, 291% of their mean size", "signs": "differ"}, "entropy_at_298_K_J_mol_K": -152.1, "parting": ["Mo–O 4.51 Å, order 0.00", "Si–Si 7.30 Å, order 0.00"], "forming": ["Mo–Si 2.55 Å, order 0.94", "Si–O 1.69 Å, order 0.90; summed over that group's 2 donor atoms, 1.13"], "charge_on_the_first_reactants_atoms_e": 0.03}]}], "rates": {"°C": [100, 200, 300, 400], "log10_rate_constant_cm3_per_molecule_and_s": {"ωB97M-V": [-39.2, -34.3, -31.0, -28.7], "PW6B95-D3(BJ)": [-38.6, -33.8, -30.6, -28.3], "PBE0-D3(BJ)": [-39.3, -34.3, -31.0, -28.7], "r²SCAN-D4": [-40.7, -35.4, -32.0, -29.5], "range": [2.1, 1.6, 1.4, 1.2]}, "ωB97M-V_log10_chance_per_collision": [-29.7, -24.8, -21.6, -19.3], "ωB97M-V_limited_at_300_°C_by": "a saddle", "ωB97M-V_tunnelling_factor_at_the_highest_saddle": [1.0, 1.0, 1.0, 1.0]}, "doubts": ["Some of these results are doubtful; see the notes after them."], "notes_on_the_results": {"doubts": ["In ωB97X-D3(BJ) MoO2(SiH3)(acac) has a singlet form at least 45 kJ/mol lower, in which a new O–Si bond has formed, so it may not last.", "On the potential the singlet saddle's descent towards the products stops in a strained form, about 109 kJ/mol over them. The way between the two wasn't sought, so the barrier may be higher."]}, "run_times": ["search over shapes, conformers and spins, with the learned potential OrbMol-v2 (31 atoms): 189 s on 16 vCPUs (AMD EPYC).", "ωB97X-D3(BJ) relaxations and vibrations, and single points in four functionals, in PySCF (31 atoms): 3,719 s on 32 vCPUs (AMD EPYC).", "search over shapes, conformers and spins, with the learned potential OrbMol-v2, 3 runs (8 to 21 atoms): 16 to 99 s each on 4 vCPUs (AMD EPYC, Intel Xeon).", "ωB97X-D3(BJ) relaxations and vibrations, and single points in four functionals, in PySCF (8 atoms): 60 s on 4 vCPUs (AMD EPYC).", "ωB97X-D3(BJ) relaxations and vibrations, and single points in four functionals, in PySCF (21 atoms): 2,485 s on 16 vCPUs (AMD EPYC).", "ωB97X-D3(BJ) relaxations and vibrations, and single points in four functionals, in PySCF (18 atoms): 952 s on 8 vCPUs (AMD EPYC).", "search for a reaction's path, with the learned potential OrbMol-v2, 2 runs (39 atoms): 2,533 to 2,937 s each on 16 vCPUs (AMD EPYC, Intel Xeon).", "ωB97X-D3(BJ) saddle search and vibrations, and single points in four functionals, in PySCF (39 atoms): 12,555 s on 32 vCPUs (AMD EPYC).", "ωB97X-D3(BJ) relaxation of a complex, its vibrations, and single points in four functionals, in PySCF (39 atoms): 12,052 s on 32 vCPUs (AMD EPYC)."]}